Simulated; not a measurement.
{"formula": "NiSc6Se5", "space_group": "C2/m", "property": "orbital make-up of the electronic states", "method": {"name": "r²SCAN, with Löwdin's projections of the states", "program": "our DFT code", "known_error": "In our tests on 61 crystals, our DFT code and VASP agreed within 0.05 eV on a centre and 1 point on a share nine times in ten, but another choice of orbitals often changes a share by 10 to 60% of itself, and typically moves a centre by 0.1 eV, or by 0.3 for an early metal's d and 0.7 for a metal's p."}, "notes": ["Our DFT code projects the states on free atoms' orbitals, made orthogonal by Löwdin's method, and our own script averages over energy, so counts and shares are approximate.", "A shell's centre is the mean energy of the middle 80% of its filled states, over all its element's atoms, and its marks are the means around their 10% and 90% points. Its count includes its share of the bonds, so a formally empty shell has one too.", "Energies are from the Fermi level, and states are counted down to −12 eV, or −17 for Sc 3d and Se 4p. A shell may have gaps between its marks, so its centre is a mean and needn't be a level. Weight in a distant band can pull a mark far out, and the centre too.", "Densities of states are of both spins, and are converged to about 5%, except beside narrow peaks and in dips. Those at the Fermi level are averaged over about 0.1 eV, so beside a steep edge they take in its tail.", "The rest of the states lies in shells that aren't named, such as most elements' outer s, or in no orbital, as between the atoms. Most metals' empty p shells aren't projected on, so their neighbours' counts and shares take in part of that weight.", "The d shell of Sc is wide enough to take in part of the neighbours' states, so its weight in the filled states and at the Fermi level can be too high.", "These states are calculated without spin–orbit coupling, which would split Se 4p."], "values": {"filled_shells": {"Ni 3d": {"electrons_per_atom": 8.7, "centre_eV": -2.41, "lower_mark_eV": -2.7, "upper_mark_eV": -2.3}, "Sc 3d": {"electrons_per_atom": 1.9, "centre_eV": -2.53, "lower_mark_eV": -7.3, "upper_mark_eV": -0.2}, "Se 4p": {"electrons_per_atom": 4.8, "centre_eV": -4.53, "lower_mark_eV": -5.9, "upper_mark_eV": -3.2}}, "states_at_the_fermi_level_per_eV_per_atom": 0.23, "mean_states_per_eV_per_atom_in_ranges_from_the_fermi_level": {"−1.5 to 0 eV": 0.33, "−0.3 to 0 eV": 0.64, "0 to 0.3 eV": 0.17, "0 to 1.5 eV": 0.59}, "shares_at_the_fermi_level_percent": {"Sc 3d": 75, "Se 4p": 6, "Ni 3d": 4, "the rest": 15}, "states_at_the_fermi_level_per_eV_per_atom_of_its_element": {"Ni 3d": 0.11, "Sc 3d": 0.35, "Se 4p": 0.034}}, "structure": {"cell": {"a": 6.702, "b": 11.586, "c": 6.692, "beta": 109.55}, "sites": [["Ni", "2a", 0, 0, 0], ["Sc", "4i", 0.2244, 0, 0.7684], ["Sc", "8j", 0.2264, 0.1509, 0.229], ["Se", "2d", 0, 0.5, 0.5], ["Se", "4g", 0, 0.3342, 0], ["Se", "4h", 0, 0.1752, 0.5]], "relaxed_in": "r²SCAN", "starting_structure": "a guess, made by putting other elements into another crystal's structure, and relaxing or resizing it with learned potentials"}, "ground_state": {"method": "r²SCAN", "program": "our DFT code", "energy_above_hull_meV_per_atom": 0, "magnetic_order": "none"}, "notes_on_the_results": {"notes": ["Within 1.5 eV of the Fermi level the density of states, per eV and atom and averaged over about 0.1 eV, is highest (1.32) at the upper end of that range. Unaveraged, it is under 0.002, as in a gap or a very light band, from about −2.17 to −0.77 eV."]}, "run_times": {"this_property": ["Our DFT code, r²SCAN single point with density of states (12 atoms, 294 k-points, 1,584-point k-mesh for the density of states): 64 s on 16 vCPUs (AMD EPYC)."]}}